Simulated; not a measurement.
{"property": "nucleation of a metal on a surface: a small cluster, flat against heaped", "metal": "Sn", "atoms": 6, "substrate": "Ag(111)", "series": ["Sn clusters on Ag(111), by the number of atoms", "Clusters of 6 atoms on Ag(111), by the metal", "Clusters of 6 Sn atoms, by the substrate"], "slab": "The slab was cut from the bulk crystal, and its lowest 32 atoms are held. Its cell has 64 atoms.", "method": "Plane-wave PAW DFT, with a dipole correction, a 3×3 k-mesh and 0.15 eV of Gaussian smearing, from which the energies are extrapolated to none. r²SCAN+rVV10 (cutoff 450 eV) chose the structures. RPBE (420 eV) and PBEsol (420 eV) relaxed those again wherever they give a value, with no wider search. Each of these has its own lattice constant. In the DFT code each final energy had a search for lower electronic states with collinear spins, which doesn't try every magnetic order. There is no spin–orbit, zero-point or thermal term, and no vibrations were calculated. The free atom is in each method's lowest state, which needn't be the real atom's.", "search": "The learned potentials PET-MAD-S v1.6.0 and PET-OMat-S v1.0.0 (with D3) relaxed 200 random, grown and altered starts, and any that split or came within 4.3 Å of its periodic image was dropped. r²SCAN+rVV10 at 450 eV on a 2×2 k-mesh shifted off Γ began to relax 16 of their low structures, and went on with 5, of which 3 had the full settings. A potential also chose some of the relaxations' steps, but every structure here ends on DFT's own forces (at most 0.06 eV/Å, or 0.08 in the other relaxed methods).", "definitions": "A cluster is heaped if an atom sits on top of others, or stands over 1.2 Å above one and clearly further from the slab, so an upright one counts. Any other is called flat, and can be tilted, puckered or even three-dimensional. Either may be a saddle. One under which a bond of the slab has parted counts apart, as reacted. Reactions, alloying and defects weren't searched for. But for their difference, the energies are of the lower of flat and heaped, and a positive binding is a gain.", "known_errors": "This method missed our own marks against measurements. In r²SCAN+rVV10, dimers' binding on metals had a median error of 47% (0.09 eV; always guessing the measured median gives 34%), too strong in 6 of 14, with the right sign in 10 of 11 changes over 0.1 eV. Lone atoms' binding, nearly all on metals, had a median error of 26% (0.53 eV; always guessing the measured median gives 15%), too strong in 21 of 26, with the right sign in 48 of 62 changes over 0.1 eV. Whether the flat cluster of six is the lower gave the observed wetting in 50 of 59 pairs, and wrongly said 'wets' in 9 and 'does not wet' in 0, while guessing that metals alone are wetted gets 50. No nitride, silica or passivated face was among these. A search of twice the effort from another seed, on 25 random pairs of this sort, ended over 0.1 eV lower for 8 of 129 structures and as much higher for 1 (by at most 1.2 eV, or 11% of that one's binding against free atoms). It found 6 forms that the first hadn't, and missed 3. With a denser mesh (and a metal one layer thicker) or a wider sheet, the binding per atom of 12 clusters of four against free atoms moved by at most 0.09 eV (2%). Heaped less flat moved by at most 0.11 eV (10% of its mean size), but for one case whose new search missed the lowest heap, by 2.0 eV.", "doubts": ["Some of these results are doubtful; see the notes after them."], "energies_eV": {"heaped less flat, for the whole cluster (positive if flat is lower)": {"r²SCAN+rVV10": 0.32, "RPBE": 0.08, "PBEsol": 0.41}, "binding per atom, against lone adatoms": {"r²SCAN+rVV10": 0.66, "RPBE": 0.61, "PBEsol": 0.63}, "binding of the last atom, against a lone adatom": {"r²SCAN+rVV10": 0.72, "RPBE": 0.62, "PBEsol": 0.71}, "binding per atom, against free atoms": {"r²SCAN+rVV10": 3.63, "RPBE": 2.85, "PBEsol": 3.81}, "binding against two clusters, of 4 and 2 atoms": {"r²SCAN+rVV10": 0.74, "RPBE": 0.63, "PBEsol": 0.75}, "binding against two clusters, of 3 and 3 atoms": {"r²SCAN+rVV10": 0.56, "RPBE": 0.46, "PBEsol": 0.69}}, "agreement_on_the_sign": {"heaped less flat, for the whole cluster (positive if flat is lower)": "all 3 methods agree", "binding per atom, against lone adatoms": "all 3 methods agree"}, "structures_in_r²SCAN+rVV10": {"surface_cell_ang": [[11.53, 0.0], [5.77, 9.99]], "flat": {"shape": "planar", "raised_atoms": 0, "distances_between_neighbours_ang": [2.97, 2.97, 2.99, 2.99, 2.99, 2.99, 3.26, 3.26, 3.26], "each_atom's_nearest_in_the_slab_ang": ["Ag 2.90, Ag 2.90, Ag 3.01", "Ag 2.90, Ag 2.90, Ag 3.01", "Ag 2.90, Ag 2.90, Ag 3.01", "Ag 2.85, Ag 2.96, Ag 2.97", "Ag 2.85, Ag 2.96, Ag 2.96", "Ag 2.85, Ag 2.96, Ag 2.97"], "heights_over_the_clean_slab's_highest_atom_but_H_ang": [2.43, 2.42, 2.43, 2.4, 2.4, 2.4], "largest_move_of_a_slab_atom_but_H_ang": 0.07, "bader_charge_e": 0.98, "atoms'_Hirshfeld_moments_muB": [0.0, 0.0, 0.0, 0.0, 0.0, 0.0], "moment_of_the_cell_muB": 0.0, "work_function_eV": 4.27, "binding_within_the_cluster_lifted_off_and_frozen_eV": 13.66, "binding_of_that_frozen_cluster_to_the_slab_eV": 8.09, "distance_to_its_periodic_image_ang": 5.6, "atoms_from_its_middle_ang": ["Sn 1.63 -0.94 0.01", "Sn -1.63 -0.94 0.01", "Sn 0.00 1.88 0.01", "Sn -0.01 -3.44 -0.01", "Sn 2.99 1.72 -0.01", "Sn -2.98 1.71 -0.01"], "nearest_slab_atoms_ang": ["Ag 4.35 2.51 -2.39", "Ag -4.33 2.51 -2.39", "Ag 0.01 -5.01 -2.39", "Ag -1.45 2.53 -2.41", "Ag 1.47 -2.52 -2.41", "Ag -1.46 -2.52 -2.42", "Ag -2.91 0.00 -2.42", "Ag 2.92 -0.01 -2.41", "Ag 1.46 2.53 -2.41", "Ag 0.01 0.00 -2.34"]}, "heaped": {"shape": "three-dimensional", "raised_atoms": 1, "distances_between_neighbours_ang": [3.05, 3.05, 3.05, 3.08, 3.08, 3.12, 3.12, 3.15, 3.15, 3.19], "each_atom's_nearest_in_the_slab_ang": ["Ag 3.67", "Ag 2.76, Ag 3.01, Ag 3.02", "Ag 2.82, Ag 2.86, Ag 2.99", "Ag 2.82, Ag 2.86, Ag 2.99", "Ag 2.81, Ag 2.92, Ag 2.92", "Ag 2.76, Ag 3.01, Ag 3.02"], "heights_over_the_clean_slab's_highest_atom_but_H_ang": [3.9, 2.43, 2.32, 2.32, 2.29, 2.43], "largest_move_of_a_slab_atom_but_H_ang": 0.32, "bader_charge_e": 0.67, "atoms'_Hirshfeld_moments_muB": [0.0, 0.0, 0.0, 0.0, 0.0, 0.0], "moment_of_the_cell_muB": 0.0, "work_function_eV": 4.45, "binding_within_the_cluster_lifted_off_and_frozen_eV": 13.9, "binding_of_that_frozen_cluster_to_the_slab_eV": 7.53, "distance_to_its_periodic_image_ang": 6.4, "atoms_from_its_middle_ang": ["Sn 0.02 0.01 1.28", "Sn -1.04 -2.44 -0.18", "Sn -0.59 2.63 -0.30", "Sn 1.98 -1.83 -0.29", "Sn 2.27 1.31 -0.33", "Sn -2.64 0.32 -0.18"], "nearest_slab_atoms_ang": ["Ag -2.21 -2.91 -2.63", "Ag -3.63 -0.46 -2.63", "Ag 3.68 2.13 -2.61", "Ag 0.78 2.12 -2.71", "Ag 2.23 -0.38 -2.71", "Ag 0.69 -2.93 -2.61", "Ag -2.19 2.06 -2.61", "Ag 3.60 -2.92 -2.56", "Ag -0.73 4.57 -2.56", "Ag -0.63 -0.36 -2.31"]}}, "lone_adatom": {"binding_against_the_free_atom_eV": {"r²SCAN+rVV10": 2.96, "RPBE": 2.24, "PBEsol": 3.19}, "in_r²SCAN+rVV10": {"each_atom's_nearest_in_the_slab_ang": ["Ag 2.74, Ag 2.74, Ag 2.74"], "heights_over_the_clean_slab's_highest_atom_but_H_ang": [2.12], "largest_move_of_a_slab_atom_but_H_ang": 0.07, "bader_charge_e": 0.33, "atoms'_Hirshfeld_moments_muB": [0.0], "moment_of_the_cell_muB": 0.0, "work_function_eV": 4.49}}, "free_atom's_unpaired_electrons": {"r²SCAN+rVV10": 2.0, "RPBE": 2.0, "PBEsol": 2.0}, "clean_slab_in_r²SCAN+rVV10": {"work_function_eV": 4.53}, "other_runs": "Those of the lone adatom, the clean slab and the other references are in this pair's record of two atoms, and each smaller cluster's in its own.", "notes_on_the_results": {"doubts": ["The program questioned the state or energy of the free atom in PBEsol (fractionally_occupied_shell)."]}, "run_times": ["search for a cluster's structures on the learned potential PET-MAD-S v1.6.0 (70 atoms): 363 s on 8 vCPUs (AMD EPYC).", "search for a cluster's structures on the learned potential PET-OMat-S v1.0.0 (70 atoms): 243 s on 8 vCPUs (AMD EPYC).", "r²SCAN+rVV10 points of a first look at a cluster (first steps chosen on PET-MAD-S v1.6.0, corrected to them), in the DFT code, 9 runs (70 atoms): 17 to 39 s each on one H100.", "r²SCAN+rVV10 points of a first look at a cluster (first steps chosen on PET-OMat-S v1.0.0, corrected to them), in the DFT code, 7 runs (70 atoms): 16 to 31 s each on one H100.", "r²SCAN+rVV10 points that relax a cluster, with the search for lower states (first steps chosen on PET-MAD-S v1.6.0, corrected to them), in the DFT code, 2 runs (70 atoms): 37 to 40 s each on one H100.", "r²SCAN+rVV10 points that relax a cluster, with the search for lower states (first steps chosen on PET-OMat-S v1.0.0, corrected to them), in the DFT code (70 atoms): 35 s on one H100.", "RPBE points that relax a cluster, with the search for lower states (first steps chosen on PET-MAD-S v1.6.0, corrected to them), in the DFT code, 2 runs (70 atoms): 29 to 47 s each on one H100.", "PBEsol points that relax a cluster, with the search for lower states (first steps chosen on PET-MAD-S v1.6.0, corrected to them), in the DFT code, 2 runs (70 atoms): 28 to 40 s each on one H100.", "r²SCAN+rVV10 single points of a cluster lifted off its slab, with the search for lower states, in the DFT code, 2 runs (6 atoms): 17 to 23 s each on one H100."]}